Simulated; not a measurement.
{"formula": "Y5Pd2As", "space_group": "I4/mcm", "property": "Bader charges", "method": {"name": "r²SCAN, with Bader's analysis of an all-electron density by linearised augmented plane waves (LAPW), on the structure that was relaxed by PAW", "program": "The DFT code, after a first analysis in the DFT code", "known_error": "LAPW is used since a first analysis by PAW showed a very flat density between the atoms. There a small change of the density can create, remove or multiply the electrons outside the atoms, and the DFT code warns that even a small error or strain can change an atom's charge by over 1 e. We give no figure for LAPW's own error, and these values are for one functional, one volume and one k-mesh, and for its default basis. A larger basis can still change or remove a faint maximum."}, "notes": ["Sites are numbered by element in the order of the structure's list, and are given only where an element's atoms differ by 0.05 e or more.", "A Bader charge is not an oxidation state: in a salt it's usually smaller, and in an alloy it also counts how the atoms share the space.", "Our own script averages the atoms' charges, and gives any maximum of the density on a bond between two like atoms of a non-metal or metalloid to those atoms.", "Electrons between the atoms, as in an electride, count as an atom's unless the density has a maximum there."], "structure": {"cell": {"a": 7.505, "c": 13.96}, "sites": [["Y", "4c", 0, 0, 0], ["Y", "16l", 0.16, 0.66, 0.1471], ["Pd", "8h", 0.3641, 0.8641, 0], ["As", "4a", 0, 0, 0.25]], "relaxed_in": "r²SCAN", "starting_structure": "a guess, made by putting other elements into a known structure and scaling its cell"}, "values": {"mean_charges_e": {"Y": 1.39, "Pd": -2.25, "As": -2.19}, "charges_of_unlike_sites_e": {"Y1": 1.44, "Y2": 1.38}, "mean_basin_volumes_Å3": {"Y": 18.8, "Pd": 32.0, "As": 36.5}, "electrons_outside_the_atoms_per_formula_unit": 0.24}, "ground_state": {"method": "r²SCAN", "program": "dft", "energy_above_hull_meV_per_atom": 76, "magnetic_order": "none"}, "notes_on_the_results": {"notes": ["The density has maxima away from the nuclei, whose 0.24 electrons per formula unit belong to no atom.", "Those maxima are faint: on the way to a nearby nucleus the density falls by at most 0.66%. The charges of a formula unit's atoms add up to the electrons outside the atoms, and so depend on them too.", "No other run in this record confirms LAPW's figures."]}, "run_times": {"this_property": ["r²SCAN single point with Bader charges (16 atoms, 245 k-points): 54 s on 4 vCPUs (Intel Xeon).", "r²SCAN all-electron LAPW single point with Bader charges (16 atoms, 245 k-points): 8.8 min on 4 vCPUs (Intel Xeon).", "Together these used 39 vCPU-minutes."]}}